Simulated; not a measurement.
{"property": "nucleation of a metal on a surface: a small cluster, flat against heaped", "metal": "W", "atoms": 2, "substrate": "TiN(111), with a full layer of NH in the places of the next N", "series": ["W clusters on TiN(111), with a full layer of NH in the places of the next N, by the number of atoms", "Clusters of 2 atoms on TiN(111), with a full layer of NH in the places of the next N, by the metal", "Clusters of 2 W atoms, by the substrate"], "slab": "The slab was cut from the bulk crystal, with 7 atomic layers, of which 4 are Ti. The lowest 3 are held at the bulk's places. A held layer of O covers its back. Its cell has 120 atoms. The full, ordered layer is an idealised ending.", "method": "Plane-wave PAW DFT, with a dipole correction, a 3×3 k-mesh and 0.15 eV of Gaussian smearing, from which the energies are extrapolated to none. r²SCAN+rVV10 (cutoff 570 eV) chose the structures. RPBE (510 eV) and PBEsol (510 eV) relaxed those again wherever they give a value, with no wider search. All are on r²SCAN+rVV10's lattice. In the DFT code each final energy had a search for lower electronic states with collinear spins, which doesn't try every magnetic order. There is no spin–orbit, zero-point or thermal term, and no vibrations were calculated. The free atom is in each method's lowest state, which needn't be the real atom's.", "search": "The learned potentials PET-MAD-S v1.6.0 and PET-OMat-S v1.0.0 (with D3) and a third one relaxed 406 random, grown and altered starts, some of them as deep as the lone adatom, and any that split or came within 4.3 Å of its periodic image was dropped. r²SCAN+rVV10 at 450 eV on a 2×2 k-mesh shifted off Γ began to relax 22 of their low structures, and went on with 10, of which 5 had the full settings. A potential also chose some of the relaxations' steps, but every structure here ends on DFT's own forces (at most 0.06 eV/Å, or 0.08 in the other relaxed methods).", "definitions": "A cluster is heaped if an atom sits on top of others, or stands over 1.2 Å above one and clearly further from the slab, so an upright one counts. Any other is called flat, and can be tilted, puckered or even three-dimensional. Either may be a saddle. One under which a bond of the slab has parted counts apart, as reacted. Reactions, alloying and defects weren't searched for. But for their difference, the energies are of the lower of flat and heaped, and a positive binding is a gain.", "known_errors": "This method missed our own marks against measurements. In r²SCAN+rVV10, dimers' binding on metals had a median error of 47% (0.09 eV; always guessing the measured median gives 34%), too strong in 6 of 14, with the right sign in 10 of 11 changes over 0.1 eV. Lone atoms' binding, nearly all on metals, had a median error of 26% (0.53 eV; always guessing the measured median gives 15%), too strong in 21 of 26, with the right sign in 48 of 62 changes over 0.1 eV. Whether the flat cluster of six is the lower gave the observed wetting in 50 of 59 pairs, and wrongly said 'wets' in 9 and 'does not wet' in 0, while guessing that metals alone are wetted gets 50. No nitride, silica or passivated face was among these. A search of twice the effort from another seed, on 25 random pairs of this sort, ended over 0.1 eV lower for 8 of 129 structures and as much higher for 1 (by at most 1.2 eV, or 11% of that one's binding against free atoms). It found 6 forms that the first hadn't, and missed 3. With a denser mesh (and a metal one layer thicker) or a wider sheet, the binding per atom of 12 clusters of four against free atoms moved by at most 0.09 eV (2%). Heaped less flat moved by at most 0.11 eV (10% of its mean size), but for one case whose new search missed the lowest heap, by 2.0 eV.", "doubts": ["Some of these results are doubtful; see the notes after them."], "energies_eV": {"heaped less flat, for the whole cluster (positive if flat is lower)": {"r²SCAN+rVV10": 1.12, "RPBE": 0.84, "PBEsol": 1.79}, "binding per atom, against lone adatoms": {"r²SCAN+rVV10": 0.42, "RPBE": 0.4, "PBEsol": 0.33}, "binding of the last atom, against a lone adatom": {"r²SCAN+rVV10": 0.83, "RPBE": 0.8, "PBEsol": 0.67}, "energy per atom over the bulk metal": {"r²SCAN+rVV10": 3.83, "RPBE": 3.52, "PBEsol": 3.33}, "binding per atom, against free atoms": {"r²SCAN+rVV10": 4.52, "RPBE": 4.14, "PBEsol": 5.82}}, "agreement_on_the_sign": {"heaped less flat, for the whole cluster (positive if flat is lower)": "all 3 methods agree", "binding per atom, against lone adatoms": "all 3 methods agree"}, "reacted_over_the_lowest_intact_in_r²SCAN+rVV10_eV": -3.2, "structures_in_r²SCAN+rVV10": {"surface_cell_ang": [[10.35, 0.0], [-5.17, 8.96]], "flat": {"shape": "a line", "raised_atoms": 0, "distances_between_neighbours_ang": [2.55], "each_atom's_nearest_in_the_slab_ang": ["N 1.90, N 2.04, N 2.08", "N 1.90, N 2.04, N 2.08"], "heights_over_the_clean_slab's_highest_atom_but_H_ang": [1.05, 1.05], "largest_move_of_a_slab_atom_but_H_ang": 0.73, "bader_charge_e": 1.89, "atoms'_Hirshfeld_moments_muB": [0.0, 0.0], "moment_of_the_cell_muB": 0.0, "work_function_eV": 3.13, "binding_within_the_cluster_lifted_off_and_frozen_eV": 2.77, "binding_of_that_frozen_cluster_to_the_slab_eV": 6.28, "distance_to_its_periodic_image_ang": 8.2, "atoms_from_its_middle_ang": ["W 0.00 1.28 0.00", "W 0.00 -1.28 0.00"], "nearest_slab_atoms_ang": ["N -1.70 -1.55 -0.81", "N -1.70 1.55 -0.81", "N 1.51 0.00 -0.53", "N 0.99 2.91 -0.84", "N 0.99 -2.91 -0.84", "H -2.24 -1.80 0.05", "H -2.24 1.80 0.04", "H 1.23 3.52 -0.05", "H 1.23 -3.52 -0.05", "H 2.31 0.00 0.12", "Ti -0.75 0.00 -2.23", "Ti 1.91 -1.47 -2.10", "Ti 1.91 1.47 -2.10", "Ti -0.75 3.04 -2.15", "Ti -0.75 -3.04 -2.15", "N 0.12 1.48 -3.34", "N 0.12 -1.48 -3.34"]}, "heaped": {"shape": "a line", "raised_atoms": 1, "distances_between_neighbours_ang": [2.27], "each_atom's_nearest_in_the_slab_ang": ["H 3.56", "N 1.98, N 1.98, N 1.98"], "heights_over_the_clean_slab's_highest_atom_but_H_ang": [3.39, 1.12], "largest_move_of_a_slab_atom_but_H_ang": 0.2, "bader_charge_e": 0.99, "atoms'_Hirshfeld_moments_muB": [2.7, -0.2], "moment_of_the_cell_muB": 2.6, "work_function_eV": 3.18, "binding_within_the_cluster_lifted_off_and_frozen_eV": 3.55, "binding_of_that_frozen_cluster_to_the_slab_eV": 4.37, "distance_to_its_periodic_image_ang": 10.3, "atoms_from_its_middle_ang": ["W 0.00 0.00 1.14", "W 0.00 0.00 -1.14"], "nearest_slab_atoms_ang": ["N 0.88 1.52 -2.06", "N 0.88 -1.52 -2.06", "N -1.75 0.00 -2.06", "H 1.26 -2.18 -1.38", "H -2.52 0.00 -1.38", "H 1.26 2.18 -1.38", "Ti -0.89 -1.55 -3.37", "Ti 1.79 0.00 -3.37", "Ti -0.89 1.55 -3.37", "N 0.00 0.00 -4.53"]}, "reacted": {"shape": "a line", "distances_between_neighbours_ang": [2.67], "each_atom's_nearest_in_the_slab_ang": ["H 1.76, H 1.90, N 1.95, N 1.99, N 2.09", "N 1.87, H 1.88, N 1.99, N 2.07"], "heights_over_the_clean_slab's_highest_atom_but_H_ang": [1.13, 0.99], "slab_bonds_parted": {"H–N": 2}, "largest_move_of_a_slab_atom_but_H_ang": 0.29, "bader_charge_e": 3.01, "atoms'_Hirshfeld_moments_muB": [0.0, 0.0], "moment_of_the_cell_muB": 0.0, "work_function_eV": 3.41, "distance_to_its_periodic_image_ang": 8.0, "atoms_from_its_middle_ang": ["W 0.09 -1.33 0.07", "W -0.09 1.33 -0.07"], "nearest_slab_atoms_ang": ["H 0.50 -2.21 1.54", "N -1.73 1.57 -0.93", "H -0.63 0.03 1.17", "N 1.17 0.01 -0.86", "N -1.67 -1.48 -0.85", "N 0.91 2.95 -0.88", "N 0.98 -2.96 -0.89", "Ti -0.76 0.10 -2.18", "H -2.44 -1.22 -0.22", "H 1.38 -3.55 -0.16", "H 1.23 3.56 -0.12", "Ti -0.76 -2.93 -2.05", "Ti 1.84 -1.45 -2.11", "Ti -0.80 3.06 -2.17", "Ti 1.85 1.48 -2.11", "N 0.10 1.54 -3.40"]}}, "lone_adatom": {"binding_against_the_free_atom_eV": {"r²SCAN+rVV10": 4.11, "RPBE": 3.74, "PBEsol": 5.48}, "in_r²SCAN+rVV10": {"each_atom's_nearest_in_the_slab_ang": ["N 1.94, N 1.94, N 1.94"], "heights_over_the_clean_slab's_highest_atom_but_H_ang": [0.89], "largest_move_of_a_slab_atom_but_H_ang": 0.25, "bader_charge_e": 1.07, "atoms'_Hirshfeld_moments_muB": [0.0], "moment_of_the_cell_muB": 0.0, "work_function_eV": 2.71}}, "free_atom's_unpaired_electrons": {"r²SCAN+rVV10": 6.0, "RPBE": 6.0, "PBEsol": 6.0}, "bulk_metal_cohesive_energy_eV": {"r²SCAN+rVV10": 8.35, "RPBE": 7.66, "PBEsol": 9.14}, "clean_slab_in_r²SCAN+rVV10": {"work_function_eV": 2.51}, "notes_on_the_results": {"doubts": ["With 1 and 2 W a reacted structure lies lower in r²SCAN+rVV10, so the intact ones that the energies use are only metastable."]}, "run_times": ["relaxations with a learned potential, and not DFT, 5 runs (121 to 122 atoms): 1 to 13 s each on one shared H100.", "search for a cluster's structures on the learned potential PET-MAD-S v1.6.0, 2 runs (121 to 122 atoms): 721 to 811 s each on 8 vCPUs (AMD EPYC).", "search for a cluster's structures on the learned potential PET-OMat-S v1.0.0, 2 runs (121 to 122 atoms): 187 to 739 s each on 8 vCPUs (AMD EPYC, Intel Xeon).", "r²SCAN+rVV10 points of a first look at a cluster, in the DFT code, 4 runs (121 to 122 atoms): 121 to 266 s each on 16 vCPUs (AMD EPYC).", "r²SCAN+rVV10 points of a first look at a cluster (first steps chosen on PET-MAD-S v1.6.0, corrected to them), in the DFT code, 9 runs (121 to 122 atoms): 137 to 425 s each on 16 vCPUs (AMD EPYC, Intel Xeon).", "r²SCAN+rVV10 points of a first look at a cluster (first steps chosen on PET-OMat-S v1.0.0, corrected to them), in the DFT code, 11 runs (121 to 122 atoms): 146 to 300 s each on 16 vCPUs (AMD EPYC, Intel Xeon).", "r²SCAN+rVV10 points that relax a cluster (first steps chosen on PET-OMat-S v1.0.0, corrected to them), in the DFT code, 3 runs (122 atoms): 414 to 639 s each on 16 vCPUs (AMD EPYC).", "r²SCAN+rVV10 points that relax a cluster (first steps chosen on PET-MAD-S v1.6.0, corrected to them), in the DFT code, 2 runs (122 atoms): 303 to 493 s each on 16 vCPUs (AMD EPYC).", "r²SCAN+rVV10 points that relax a cluster, with the search for lower states (first steps chosen on PET-OMat-S v1.0.0, corrected to them), in the DFT code (122 atoms): 774 s on 32 vCPUs (AMD EPYC).", "r²SCAN+rVV10 points that relax a cluster, with the search for lower states (first steps chosen on PET-MAD-S v1.6.0, corrected to them), in the DFT code, 5 runs (121 to 122 atoms): 535 to 823 s each on 32 vCPUs (AMD EPYC).", "search for a cluster's structures at the lone adatom's depth, on the learned potential PET-MAD-S v1.6.0, 3 runs (122 atoms): 82 to 150 s each on 16 vCPUs (AMD EPYC, Intel Xeon).", "search for a cluster's structures at the lone adatom's depth, on the learned potential PET-OMat-S v1.0.0, 3 runs (122 atoms): 50 to 120 s each on 16 vCPUs (AMD EPYC, Intel Xeon).", "r²SCAN+rVV10 points that relax a cluster (first steps chosen on PET-MAD-S v1.6.0, corrected to them), in the DFT code (122 atoms): 234 s on 8 vCPUs (Intel Xeon).", "r²SCAN+rVV10 points of a first look at a cluster (first steps chosen on PET-MAD-S v1.6.0, corrected to them), in the DFT code, 3 runs (122 atoms): 25 to 56 s each on one H100.", "r²SCAN+rVV10 points of a first look at a cluster (first steps chosen on PET-OMat-S v1.0.0, corrected to them), in the DFT code, 2 runs (122 atoms): 23 to 28 s each on one H100.", "r²SCAN+rVV10 points that relax a cluster (first steps chosen on PET-MAD-S v1.6.0, corrected to them), in the DFT code, 3 runs (122 atoms): 35 to 48 s each on one H100.", "r²SCAN+rVV10 points that relax a cluster, with the search for lower states (first steps chosen on PET-MAD-S v1.6.0, corrected to them), in the DFT code (122 atoms): 60 s on one H100.", "RPBE points that relax a cluster, with the search for lower states (first steps chosen on PET-OMat-S v1.0.0, corrected to them), in the DFT code (122 atoms): 325 s on 32 vCPUs (Intel Xeon).", "PBEsol points that relax a cluster, with the search for lower states (first steps chosen on PET-OMat-S v1.0.0, corrected to them), in the DFT code (122 atoms): 396 s on 32 vCPUs (AMD EPYC).", "r²SCAN+rVV10 single points of a cluster lifted off its slab, with the search for lower states, in the DFT code, 2 runs (2 atoms): 151 to 189 s each on 8 vCPUs (AMD EPYC).", "RPBE points that relax a cluster, with the search for lower states (first steps chosen on PET-MAD-S v1.6.0, corrected to them), in the DFT code, 2 runs (121 to 122 atoms): 317 to 320 s each on 32 vCPUs (AMD EPYC, Intel Xeon).", "PBEsol points that relax a cluster, with the search for lower states (first steps chosen on PET-MAD-S v1.6.0, corrected to them), in the DFT code, 2 runs (121 to 122 atoms): 279 to 322 s each on 32 vCPUs (AMD EPYC, Intel Xeon).", "r²SCAN+rVV10 relaxation of a clean slab (120 atoms): 692 s on 16 vCPUs (AMD EPYC).", "test of whether clusters break a slab's bonds, on the learned potential PET-MAD-S v1.6.0 (124 atoms): 272 s on 4 vCPUs (AMD EPYC).", "test of whether clusters break a slab's bonds, on the learned potential PET-OMat-S v1.0.0 (124 atoms): 220 s on 4 vCPUs (AMD EPYC).", "drawing of a cluster's random starts, 14 runs (121 to 126 atoms): 1 to 3 s each on 4 vCPUs (AMD EPYC).", "RPBE relaxation of a clean slab, 2 runs (120 atoms): 38 to 334 s each on 16 vCPUs (AMD EPYC).", "PBEsol relaxation of a clean slab, 2 runs (120 atoms): 32 to 488 s each on 16 vCPUs (AMD EPYC).", "r²SCAN+rVV10 single point of a clean slab, with the search for lower states, in the DFT code (120 atoms): 628 s on 16 vCPUs (AMD EPYC).", "r²SCAN+rVV10 states of a free atom in the DFT code (1 atoms): 43 s on 8 vCPUs (AMD EPYC).", "r²SCAN+rVV10 relaxation of a bulk metal in the DFT code (1 atoms): 11 s on 8 vCPUs (AMD EPYC).", "RPBE single point of a clean slab, with the search for lower states, in the DFT code (120 atoms): 284 s on 16 vCPUs (AMD EPYC).", "RPBE states of a free atom in the DFT code (1 atoms): 16 s on 8 vCPUs (AMD EPYC).", "RPBE relaxation of a bulk metal in the DFT code (1 atoms): 8 s on 8 vCPUs (AMD EPYC).", "PBEsol single point of a clean slab, with the search for lower states, in the DFT code (120 atoms): 279 s on 16 vCPUs (AMD EPYC).", "PBEsol states of a free atom in the DFT code (1 atoms): 14 s on 8 vCPUs (AMD EPYC).", "PBEsol relaxation of a bulk metal in the DFT code (1 atoms): 8 s on 8 vCPUs (AMD EPYC)."]}